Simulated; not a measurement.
{"formula": "LiLa3SnS7", "space_group": "P6_3", "property": "orbital make-up of the electronic states", "method": {"name": "r²SCAN, with Löwdin's projections of the states", "program": "our DFT code", "known_error": "In our tests on 61 crystals, our DFT code and VASP agreed within 0.05 eV on a centre and 1 point on a share nine times in ten, but another choice of orbitals often changes a share by 10 to 60% of itself, and typically moves a centre by 0.1 eV, or by 0.3 for an early metal's d and 0.7 for a metal's p."}, "notes": ["Our DFT code projects the states on free atoms' orbitals, made orthogonal by Löwdin's method, and our own script averages over energy, so counts and shares are approximate.", "A shell's centre is the mean energy of the middle 80% of its filled states, over all its element's atoms, and its marks are the means around their 10% and 90% points. Its count includes its share of the bonds, so a formally empty shell has one too.", "Energies are from the valence-band top, and states are counted down to −12 eV, or −17 for La 5d, Sn 5s, Sn 5p and S 3p. A shell may have gaps between its marks, so its centre is a mean and needn't be a level. Weight in a distant band can pull a mark far out, and the centre too.", "The shares of the highest filled and the lowest empty state are means over any states that are degenerate with them. Those within 0.3 eV can differ, since a flatter band nearby can outweigh that state.", "The rest of the states lies in shells that aren't named, such as most elements' outer s, or in no orbital, as between the atoms. Most metals' empty p shells aren't projected on, so their neighbours' counts and shares take in part of that weight.", "The d shell of La is wide enough to take in part of the neighbours' states, so its weight in the filled states can be too high.", "The f shell of La is empty in the free atom, so its count is mixed in from other states, and its weight in the filled states depends much on the projection.", "r²SCAN puts the empty f levels of La too low, so their share of the lowest empty states can be too high.", "These states are calculated without spin–orbit coupling, which would split Sn 5p.", "The remaining notes are on the crystal's structure and ground state.", "The gap in r²SCAN is typically 20 to 30% too narrow, by our tests."], "structure": {"cell": {"a": 10.346, "c": 6.087}, "sites": [["Li", "2a", 0, 0, 0], ["La", "6c", 0.1359, 0.3578, 0.2331], ["Sn", "2b", "1/3", "2/3", 0.6584], ["S", "2b", "1/3", "2/3", 0.0452], ["S", "6c", 0.0917, 0.575, 0.494], ["S", "6c", 0.0947, 0.2434, 0.7727]], "relaxed_in": "r²SCAN", "starting_structure": "a guess, made by putting other elements into another crystal's structure, and relaxing or resizing it with learned potentials"}, "values": {"filled_shells": {"La 5d": {"electrons_per_atom": 1.7, "centre_eV": null, "lower_mark_eV": null, "upper_mark_eV": -1.0}, "La 4f": {"electrons_per_atom": 0.2, "centre_eV": -1.32, "lower_mark_eV": -4.3, "upper_mark_eV": -0.4}, "Sn 5s": {"electrons_per_atom": 1.1, "centre_eV": -8.28, "lower_mark_eV": -13.0, "upper_mark_eV": -5.4}, "Sn 5p": {"electrons_per_atom": 2.0, "centre_eV": null, "lower_mark_eV": null, "upper_mark_eV": -2.1}, "S 3p": {"electrons_per_atom": 4.7, "centre_eV": -1.85, "lower_mark_eV": -3.9, "upper_mark_eV": -0.6}}, "shares_within_0.3_eV_of_the_valence_band_top_percent": {"S 3p": 91, "La 5d": 3, "La 4f": 3, "the rest": 3}, "shares_within_0.3_eV_of_the_conduction_band_bottom_percent": {"S 3p": 27, "La 5d": 25, "Sn 5s": 23, "La 4f": 15, "Sn 5p": 1, "the rest": 9}, "shares_of_the_highest_filled_state_percent": {"S 3p": 93, "La 5d": 2, "La 4f": 2, "the rest": 2}, "shares_of_the_lowest_empty_state_percent": {"S 3p": 29, "Sn 5s": 29, "La 4f": 15, "La 5d": 14, "Sn 5p": 2, "the rest": 11}}, "ground_state": {"method": "r²SCAN", "program": "our DFT code", "energy_above_hull_meV_per_atom": 0, "magnetic_order": "none"}, "notes_on_the_results": {"notes": ["Part of La 5d lies far down, among the s bands, which pull its lower mark down to −11.5 eV, and can pull its centre too, which comes out at −3.22 eV, so neither is given as a value.", "Part of Sn 5p lies far down, among the s bands, which pull its lower mark down to −12.2 eV, and can pull its centre too, which comes out at −5.78 eV, so neither is given as a value."]}, "run_times": {"this_property": ["Our DFT code, r²SCAN single point with density of states (24 atoms, 36 k-points, 441-point k-mesh for the density of states): 42 s on 16 vCPUs (AMD EPYC)."]}}